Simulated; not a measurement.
{"series": "added N, on bare NiSi(010), in the setting Pnma, whose b is the shortest axis", "what_changes": "the coverage", "about": "These values are gathered from the members' own records, and the series may have further members that aren't given here. A pair of members is compared in the methods that have both. The methods disagree on it if two put it in opposite orders, each by more than any stated margin, and it's otherwise too close to tell if one is within that margin. Signs are counted likewise. A percentage is null where the mean size is within the margin. Agreement between methods doesn't show that they're right.", "quantities": [{"quantity": "the mean energy of 1/2 N₂(g) → N(surface), in eV", "methods_and_checks": ["r²SCAN+rVV10, on the lowest structures that a search on learned potentials and DFT's relaxations found. A mean or a change counts from the starting surface. RPBE and rev-vdW-DF2 are single points on the r²SCAN+rVV10 structures and lattice, and of those only rev-vdW-DF2 has dispersion. The cell keeps the untreated lattice, so a modified layer can be strained. Energies have no zero-point, thermal or spin–orbit terms, and none is a barrier. These values haven't been checked against measurements. "], "members": [{"member": "0.9 per nm², or 1/4 for each (1×1) cell of the unreconstructed face", "note": "Back bonds broken in the cell: 7. Added atoms that lie beneath a neighbour: 0. Atoms other than H, N, O, S and halogens that lie over 1.2 Å from the starting places that they best match: 1 Ni (up to 2.2 Å) and 1 Si (up to 2.2 Å). New bonds among the surface's own atoms: 2 Si–Si and 3 Ni–Si. Its own record lists a doubt.", "RPBE": -0.53, "rev-vdW-DF2": -0.99}, {"member": "3.5 per nm², or 1 for each (1×1) cell of the unreconstructed face", "note": "Back bonds broken in the cell: 8. Added atoms that lie beneath a neighbour: 0. Its own record lists a doubt.", "r²SCAN+rVV10": -1.23, "RPBE": -0.45, "rev-vdW-DF2": -1.03}, {"member": "7.1 per nm², or 2 for each (1×1) cell of the unreconstructed face", "note": "Back bonds broken in the cell: 12. Added atoms that lie beneath a neighbour: 0. Its own record lists a doubt.", "r²SCAN+rVV10": -1.21, "RPBE": -0.54, "rev-vdW-DF2": -1.03}, {"member": "10.6 per nm², or 3 for each (1×1) cell of the unreconstructed face", "note": "Back bonds broken in the cell: 45. Added atoms that lie beneath a neighbour: 0. Atoms other than H, N, O, S and halogens that lie over 1.2 Å from the starting places that they best match: 9 Ni (up to 3.5 Å) and 13 Si (up to 2.4 Å; 2 lifted by over 1.5 Å, and at most 2.2). With so many moved, another matching of the atoms could give far fewer broken and new bonds. New bonds among the surface's own atoms: 18 Ni–Si, 18 Ni–Ni and 1 Si–Si. Its own record lists a doubt.", "r²SCAN+rVV10": -0.98, "RPBE": -0.29, "rev-vdW-DF2": -0.78}, {"member": "14.2 per nm², or 4 for each (1×1) cell of the unreconstructed face", "note": "Back bonds broken in the cell: 61. Added atoms that lie beneath a neighbour: 1. Atoms other than H, N, O, S and halogens that lie over 1.2 Å from the starting places that they best match: 9 Ni (up to 3.5 Å) and 14 Si (up to 2.8 Å; 2 lifted by over 1.5 Å, and at most 2.6). With so many moved, another matching of the atoms could give far fewer broken and new bonds. New bonds among the surface's own atoms: 18 Ni–Ni, 26 Ni–Si and 2 Si–Si. Its own record lists a doubt.", "r²SCAN+rVV10": -1.03, "RPBE": -0.31, "rev-vdW-DF2": -0.8}]}, {"quantity": "the change of the work function, in eV", "methods_and_checks": ["r²SCAN+rVV10, on the lowest structures that a search on learned potentials and DFT's relaxations found. A mean or a change counts from the starting surface. RPBE and rev-vdW-DF2 are single points on the r²SCAN+rVV10 structures and lattice, and of those only rev-vdW-DF2 has dispersion. The cell keeps the untreated lattice, so a modified layer can be strained. Energies have no zero-point, thermal or spin–orbit terms, and none is a barrier. These values haven't been checked against measurements. A rebuilt layer's shift of levels depends on the structure that its search ended in, which all the methods share. In 76 such layers a second search moved it by a mean 22% (0.24 eV) in r²SCAN+rVV10, and by up to 2 eV, with a change of sign. It moved 78 plain overlayers' shifts by a mean 4%, and seven of those by 0.05 to 0.5 eV."], "members": [{"member": "0.9 per nm², or 1/4 for each (1×1) cell of the unreconstructed face", "note": "Its own record lists a doubt.", "RPBE": 0.12, "rev-vdW-DF2": 0.12}, {"member": "3.5 per nm², or 1 for each (1×1) cell of the unreconstructed face", "note": "Its own record lists a doubt.", "r²SCAN+rVV10": 0.03, "RPBE": 0.02, "rev-vdW-DF2": 0.04}, {"member": "7.1 per nm², or 2 for each (1×1) cell of the unreconstructed face", "note": "Its own record lists a doubt.", "r²SCAN+rVV10": 0.01, "RPBE": 0.01, "rev-vdW-DF2": 0.05}, {"member": "10.6 per nm², or 3 for each (1×1) cell of the unreconstructed face", "note": "Its own record lists a doubt.", "r²SCAN+rVV10": -0.11, "RPBE": -0.1, "rev-vdW-DF2": -0.04}, {"member": "14.2 per nm², or 4 for each (1×1) cell of the unreconstructed face", "note": "Its own record lists a doubt.", "r²SCAN+rVV10": 0.29, "RPBE": 0.3, "rev-vdW-DF2": 0.38}]}, {"quantity": "the energy to take off Ni(g), in eV", "methods_and_checks": ["r²SCAN+rVV10. Each value is one local removal from the lowest structure that a search found, with ligands from within 5 Å. What stays behind was only relaxed, so a value is an upper bound, and can jump by several eV between members with the atom that was within reach and how well its hole heals. All the methods share those structures, so their agreement doesn't make such a jump a trend in etching. None has been checked against a measurement. RPBE and rev-vdW-DF2 are single points on the r²SCAN+rVV10 structures and lattice, and of those only rev-vdW-DF2 has dispersion. The cell keeps the untreated lattice, so a modified layer can be strained. Energies have no zero-point, thermal or spin–orbit terms, and none is a barrier."], "members": [{"member": "0.9 per nm², or 1/4 for each (1×1) cell of the unreconstructed face", "note": "Bonds cut: 4 Ni–Si and 1 Ni–N. Its own record lists a doubt.", "RPBE": 5.41, "rev-vdW-DF2": 6.16}, {"member": "3.5 per nm², or 1 for each (1×1) cell of the unreconstructed face", "note": "Bonds cut: 4 Ni–Si and 1 Ni–N. Its own record lists a doubt.", "r²SCAN+rVV10": 6.32, "RPBE": 5.48, "rev-vdW-DF2": 6.24}, {"member": "7.1 per nm², or 2 for each (1×1) cell of the unreconstructed face", "note": "Bonds cut: 5 Ni–Si and 1 Ni–N. Its own record lists a doubt.", "r²SCAN+rVV10": 6.56, "RPBE": 5.63, "rev-vdW-DF2": 6.44}, {"member": "10.6 per nm², or 3 for each (1×1) cell of the unreconstructed face", "note": "Bonds cut: 3 Ni–Ni, 5 Ni–Si and 1 Ni–N. Its own record lists a doubt.", "r²SCAN+rVV10": 5.28, "RPBE": 4.53, "rev-vdW-DF2": 5.37}, {"member": "14.2 per nm², or 4 for each (1×1) cell of the unreconstructed face", "note": "Bonds cut: 5 Ni–Si, 4 Ni–Ni and 1 Ni–N. Its own record lists a doubt.", "r²SCAN+rVV10": 4.86, "RPBE": 4.15, "rev-vdW-DF2": 4.95}]}]}